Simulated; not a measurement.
{"formula": "NaBr3", "space_group": "Pnma", "property": "orbital make-up of the electronic states", "method": {"name": "r²SCAN+rVV10, with Löwdin's projections of the states", "program": "our DFT code", "known_error": "In our tests on 61 crystals, our DFT code and VASP agreed within 0.05 eV on a centre and 1 point on a share nine times in ten, but another choice of orbitals often changes a share by 10 to 60% of itself, and typically moves a centre by 0.1 eV, or by 0.3 for an early metal's d and 0.7 for a metal's p."}, "notes": ["Our DFT code projects the states on free atoms' orbitals, made orthogonal by Löwdin's method, and our own script averages over energy, so counts and shares are approximate.", "A shell's centre is the mean energy of the middle 80% of its filled states, over all its element's atoms, and its marks are the means around their 10% and 90% points. Its count includes its share of the bonds, so a formally empty shell has one too.", "Energies are from the valence-band top, and states are counted down to −17 eV. A shell may have gaps between its marks, so its centre is a mean and needn't be a level. Weight in a distant band can pull a mark far out, and the centre too.", "The shares of the highest filled and the lowest empty state are means over any states that are degenerate with them. Those within 0.3 eV can differ, since a flatter band nearby can outweigh that state.", "The rest of the states lies in shells that aren't named, such as most elements' outer s, or in no orbital, as between the atoms. Most metals' empty p shells aren't projected on, so their neighbours' counts and shares take in part of that weight.", "These states are calculated without spin–orbit coupling, which would split Br 4p.", "The remaining notes are on the crystal's structure and ground state.", "The gap of a halide in r²SCAN+rVV10 is typically 25 to 35% too narrow, by our tests."], "structure": {"cell": {"a": 8.82, "b": 5.718, "c": 9.945}, "sites": [["Na", "4c", 0.152, 0.25, 0.0495], ["Br", "4c", 0.1429, 0.25, 0.4456], ["Br", "4c", 0.3778, 0.25, 0.6161], ["Br", "4c", 0.4261, 0.25, 0.2136]], "relaxed_in": "r²SCAN+rVV10", "starting_structure": "a guess, made by putting other elements into another crystal's structure, and relaxing or resizing it with learned potentials"}, "values": {"filled_shells": {"Br 4p": {"electrons_per_atom": 5.3, "centre_eV": -1.68, "lower_mark_eV": -4.1, "upper_mark_eV": -0.3}}, "shares_within_0.3_eV_of_the_valence_band_top_percent": {"Br 4p": 99, "the rest": 1}, "shares_within_0.3_eV_of_the_conduction_band_bottom_percent": {"Br 4p": 95, "the rest": 5}, "shares_of_the_highest_filled_state_percent": {"Br 4p": 100}, "shares_of_the_lowest_empty_state_percent": {"Br 4p": 91, "the rest": 9}}, "ground_state": {"method": "r²SCAN+rVV10", "program": "our DFT code", "energy_above_hull_meV_per_atom": 57, "magnetic_order": "none"}, "run_times": {"this_property": ["Our DFT code, r²SCAN+rVV10 single point with density of states (16 atoms, 45 k-points, 420-point k-mesh for the density of states): 40 s on 16 vCPUs (Intel Xeon)."]}}